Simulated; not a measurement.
{"series": "Adsorption of the hydrides of Ge, As, Se and Br on bare anatase TiO₂(101)", "what_changes": "the element", "about": "These values are gathered from the members' own records, and the series may have further members that aren't given here. A pair of members is compared in the methods that have both. The methods disagree on it if two put it in opposite orders, each by more than any stated margin, and it's otherwise too close to tell if one is within that margin. Signs are counted likewise. A percentage is null where the mean size is within the margin. Agreement between methods doesn't show that they're right.", "quantities": [{"quantity": "adsorption energy, in eV", "methods_and_checks": ["Plane-wave PAW DFT, with one adsorbate in a periodic slab's cell. A learned potential proposed the poses, r²SCAN+rVV10 relaxed the best, and the other functionals took its lowest structure, which they relaxed again on metals and left as it was elsewhere, so another form may be lower in them. Each value is for the lowest structure found in which the adsorbate stays whole, counted from the clean slab and the free adsorbate, and is negative for binding. A member that reacted in every start, or in effect in its lowest structure, is missing. Reactions weren't searched for and no barrier was calculated, so a member with no remark on a lower product may be only metastable too. Members can also differ in their cell, as each one's coverage shows, and unlike surfaces in their slab's thickness and in how fully they're ended."], "members": [{"member": "GeH4", "note": "0.9 per nm²; H partly bonded to the surface's Ti at 2.30 Å; its class is unchecked against measurements", "r²SCAN+rVV10": -0.34, "rev-vdW-DF2": -0.29, "RPBE-D3": -0.36, "HSE06-D3": -0.44, "ωB97M-V": -0.36}, {"member": "AsH3", "note": "0.9 per nm²; As bonded to the surface's Ti at 2.90 Å; its class is unchecked against measurements", "r²SCAN+rVV10": -0.57, "rev-vdW-DF2": -0.47, "RPBE-D3": -0.51, "HSE06-D3": -0.71, "ωB97M-V": -0.58}, {"member": "H2Se", "note": "0.9 per nm²; Se bonded to the surface's Ti at 2.90 Å; its class is unchecked against measurements", "r²SCAN+rVV10": -0.71, "rev-vdW-DF2": -0.62, "RPBE-D3": -0.59, "HSE06-D3": -0.8, "ωB97M-V": -0.68}, {"member": "HBr", "note": "0.9 per nm²; Br bonded to the surface's Ti at 3.02 Å; the search also met a lower product of a reaction, at -1.14 eV in r²SCAN+rVV10; its class is unchecked against measurements", "r²SCAN+rVV10": -0.44, "rev-vdW-DF2": -0.35, "RPBE-D3": -0.32, "HSE06-D3": -0.48, "ωB97M-V": -0.43}], "agreement": {"margin": 0.05, "all methods": {"on_each_member's_sign": {"agree": 4, "disagree": 0}, "on_each_pair's_order": {"agree": 5, "disagree": 0, "too_close_to_tell": 1}}, "rev-vdW-DF2 against r²SCAN+rVV10": {"on_each_member's_sign": {"agree": 4, "disagree": 0}, "on_each_pair's_order": {"agree": 6, "disagree": 0}, "mean_difference": 0.0825, "mean_absolute_difference_as_percent_of_the_mean_size": 16.0, "mean_absolute_difference_in_changes_between_members_as_percent_of_their_mean_size": 12.1}, "RPBE-D3 against r²SCAN+rVV10": {"on_each_member's_sign": {"agree": 4, "disagree": 0}, "on_each_pair's_order": {"agree": 5, "disagree": 0, "too_close_to_tell": 1}, "mean_difference": 0.07, "mean_absolute_difference_as_percent_of_the_mean_size": 15.5, "mean_absolute_difference_in_changes_between_members_as_percent_of_their_mean_size": 38.7}, "HSE06-D3 against r²SCAN+rVV10": {"on_each_member's_sign": {"agree": 4, "disagree": 0}, "on_each_pair's_order": {"agree": 5, "disagree": 0, "too_close_to_tell": 1}, "mean_difference": -0.0925, "mean_absolute_difference_as_percent_of_the_mean_size": 18.0, "mean_absolute_difference_in_changes_between_members_as_percent_of_their_mean_size": 25.0}, "ωB97M-V against r²SCAN+rVV10": {"on_each_member's_sign": {"agree": 4, "disagree": 0}, "on_each_pair's_order": {"agree": 6, "disagree": 0}, "mean_difference": 0.0025, "mean_absolute_difference_as_percent_of_the_mean_size": 3.4, "mean_absolute_difference_in_changes_between_members_as_percent_of_their_mean_size": 13.7}}}]}